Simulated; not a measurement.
{"series": "Interstitial O at the 1/2⟨110⟩ edge dislocation in fcc elements", "what_changes": "the host", "about": "These values are gathered from the members' own records, and the series may have further members that aren't given here. A pair of members is compared in the methods that have both. The methods disagree on it if two put it in opposite orders, each by more than any stated margin, and it's otherwise too close to tell if one is within that margin. Signs are counted likewise. A percentage is null where the mean size is within the margin. Agreement between methods doesn't show that they're right.", "quantities": [{"quantity": "the binding energy at the best place found, in eV (positive for attraction)", "methods_and_checks": ["Plane-wave PAW DFT, on periodic arrays of dislocations 1 to 4 nm apart. PBEsol relaxed the structures, or RPBE those of Fe, Co and Ni, and the other methods are single points. This kind of calculation narrowly missed its check against measurements. r²SCAN gave 9 of 13 bindings within a factor of 1.5 (median error 18%), while H in Al, N in Fe, O in Ta and Ag in Al were 36 to 70% too weak. Differences between like cases had 13 of 16 signs right, but a median error of 53%, where 50% was allowed. That covers only the hosts Al, Fe, Ni, Cu, Ag, Ta and W."], "members": [{"member": "Al", "PBEsol": 0.17, "RPBE": 0.18}, {"member": "Ni"}, {"member": "Cu", "PBEsol": 0.6, "r²SCAN": 0.6}, {"member": "Rh"}, {"member": "Pd"}, {"member": "Ag"}, {"member": "Ir"}, {"member": "Pt"}, {"member": "Au"}]}]}